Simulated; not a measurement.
{"formula": "Fr6IBr5", "space_group": "C2/m", "property": "Bader charges", "method": {"name": "r²SCAN+rVV10, with Bader's analysis of the density", "program": "our DFT code", "known_error": "In our tests on over 100 crystals, our DFT code's and VASP's mean charges of an element differed by 0.01 e in the median, and by about 0.3 e at most, in perchlorates, where our DFT code's match a calculation with all the electrons."}, "notes": ["A Bader charge is not an oxidation state: in a salt it's usually smaller, and in an alloy it also counts how the atoms share the space.", "Our own script averages the atoms' charges, and gives any maximum of the density on a bond between two like atoms of a non-metal or metalloid to those atoms.", "The values leave out spin–orbit coupling.", "The remaining notes are on the crystal's structure and ground state.", "Nearly all the compounds of Fr from which the hull is built are copies of like elements' compounds, so a missing competing phase is likelier than usual.", "The gap of a halide in r²SCAN+rVV10 is typically 25 to 35% too narrow, by our tests.", "With spin–orbit coupling a gap in r²SCAN+rVV10 is usually too narrow, so it needn't be nearer the real one than the gap without."], "structure": {"cell": {"a": 9.111, "b": 15.795, "c": 9.123, "beta": 109.55}, "sites": [["Fr", "4i", 0.2609, 0, 0.7464], ["Fr", "8j", 0.2415, 0.3276, 0.7428], ["I", "2a", 0, 0, 0], ["Br", "2d", 0, 0.5, 0.5], ["Br", "4g", 0, 0.3317, 0], ["Br", "4h", 0, 0.1614, 0.5]], "relaxed_in": "r²SCAN+rVV10", "starting_structure": "a guess, made by putting other elements into another crystal's structure, with its cell estimated from like compounds, by learned potentials and a fit to DFT's volumes"}, "values": {"mean_charges_e": {"Fr": 0.84, "I": -0.81, "Br": -0.84}, "mean_basin_volumes_Å3": {"Fr": 46.6, "I": 61.4, "Br": 49.0}}, "ground_state": {"method": "r²SCAN+rVV10", "program": "our DFT code", "energy_above_hull_meV_per_atom": 59, "magnetic_order": "none"}, "notes_on_the_results": {"notes": ["The basins leave out 5% of the cell, where the density is under 0.001 electrons per bohr³."]}, "run_times": {"this_property": ["Our DFT code, r²SCAN+rVV10 single point with Bader charges (12 atoms, 4×4×4 k-mesh): 32 s on 16 vCPUs (Intel Xeon)."]}}